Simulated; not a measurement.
{"formula": "Sc3TaO7", "space_group": "C222_1", "property": "effective masses", "method": {"name": "r²SCAN without spin–orbit coupling or phonons, as the bare bands' conductivity masses, averaged over each edge's carriers at 300 K", "program": "The DFT code and BoltzTraP2 26.3.1", "known_error": "In our tests against HSE06 with spin–orbit coupling, r²SCAN's mean masses were 8% off for the electrons of 12 semiconductors and 13% off for the holes of nine, which were mostly too light."}, "notes": ["A carrier's mass is the harmonic mean over directions.", "The distance to the next band is the least at one k-point, among the states within 0.1 eV of the edge.", "Coordinates of k are in the reciprocal axes of the conventional cell.", "The remaining notes are on the crystal's structure and ground state.", "In a wide-gap oxide of Ti, V, Nb, Ta, Mo or W, the gap in r²SCAN is typically 0 to 15% below the measured edge of absorption, by our tests."], "caution": "The crystal's structure or ground state is in some doubt; see the notes after the results.", "structure": {"cell": {"a": 7.227, "b": 10.016, "c": 7.079}, "sites": [["Sc", "4a", 0.0466, 0, 0], ["Sc", "8c", 0.2302, 0.2649, 0.2396], ["Ta", "4a", 0.5034, 0, 0], ["O", "4b", 0, 0.1453, 0.25], ["O", "4b", 0, 0.417, 0.25], ["O", "4b", 0, 0.8743, 0.25], ["O", "8c", 0.1805, 0.367, 0.943], ["O", "8c", 0.2148, 0.3749, 0.5269]], "relaxed_in": "r²SCAN", "starting_structure": "a guess, made by putting other elements into another crystal's structure, and relaxing or resizing it with learned potentials"}, "values": {"electron_mass_mₑ": 2.0, "electron_masses_by_direction_mₑ": {"along c": 1.4, "along a": 2.5, "along b": 3.0}, "electron_density_of_states_mass_mₑ": 2.1, "effective_density_of_conduction_states_at_300_K_per_cm3": 7.6e+19, "conduction_bottom_at": "Γ", "distance_to_the_next_conduction_band_eV": 0.01, "hole_mass_mₑ": 2.3, "hole_masses_by_direction_mₑ": {"along b": 2.1, "along a": 2.2, "along c": 2.8}, "hole_density_of_states_mass_mₑ": 2.5, "effective_density_of_valence_states_at_300_K_per_cm3": 1e+20, "valence_top_at": "zone-boundary point k = (0, 1, 0)", "distance_to_the_next_valence_band_eV": 0.14}, "ground_state": {"method": "r²SCAN", "program": "dft", "energy_above_hull_meV_per_atom": 95, "magnetic_order": "none"}, "notes_on_the_results": {"notes": ["The remaining notes are on the crystal's structure and ground state.", "Learned potentials relaxed some other structures of this formula and put them higher, and DFT didn't calculate them, so one may still be lower."]}, "run_times": {"this_property": ["r²SCAN single point with band energies, 5 runs (22 atoms, 48 k-points): from 12 s (bands at 42 k-points) to 55 s (bands at 320 k-points) on 16 vCPUs (AMD EPYC), summing to 3.1 min.", "BoltzTraP2, band interpolation and Boltzmann transport (22 atoms, 7 bands, 498 irreducible k-points): 5 s on 4 vCPUs (Intel Xeon).", "Together these used 50 vCPU-minutes."]}}